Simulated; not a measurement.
{"formula": "TlAuI6", "space_group": "P-1", "property": "Bader charges", "method": {"name": "r²SCAN+rVV10, with Bader's analysis of the density", "program": "our DFT code", "known_error": "In our tests on over 100 crystals, our DFT code's and VASP's mean charges of an element differed by 0.01 e in the median, and by about 0.3 e at most, in perchlorates, where our DFT code's match a calculation with all the electrons."}, "notes": ["Sites are numbered by element in the order of the structure's list, and are given only where an element's atoms differ by 0.05 e or more.", "A Bader charge is not an oxidation state: in a salt it's usually smaller, and in an alloy it also counts how the atoms share the space.", "Our own script averages the atoms' charges, and gives any maximum of the density on a bond between two like atoms of a non-metal or metalloid to those atoms.", "The values leave out spin–orbit coupling."], "caution": "The crystal's structure or ground state is in some doubt; see the notes after the results.", "values": {"mean_charges_e": {"Tl": 0.64, "Au": 0.14, "I": -0.13}, "charges_of_unlike_sites_e": {"I1": -0.07, "I2": -0.11, "I3": -0.2}, "mean_basin_volumes_Å3": {"Tl": 33.2, "Au": 23.6, "I": 42.9}}, "structure": {"cell": {"a": 4.772, "b": 8.829, "c": 7.876, "alpha": 91.54, "beta": 105.73, "gamma": 92.76}, "sites": [["Tl", "1a", 0, 0, 0], ["Au", "1e", 0.5, 0.5, 0], ["I", "2i", 0.2139, 0.112, 0.5906], ["I", "2i", 0.2595, 0.6294, 0.2311], ["I", "2i", 0.4156, 0.7444, 0.8093]], "relaxed_in": "r²SCAN+rVV10", "starting_structure": "a guess, made by putting other elements into another crystal's structure, and relaxing or resizing it with learned potentials"}, "ground_state": {"method": "r²SCAN+rVV10", "program": "our DFT code", "energy_above_hull_meV_per_atom": 14, "magnetic_order": "none"}, "notes_on_the_results": {"notes": ["The remaining notes are on the crystal's structure and ground state.", "Learned potentials relaxed some other structures of this formula and put them higher, and DFT didn't calculate them, so one may still be lower.", "In our tests on compounds of Rh, Ir, Pd, Pt or Au with oxygen or a halogen, so narrow a gap in r²SCAN+rVV10 was typically 45 to 65% narrower than HSE06's, which may itself be too wide."]}, "run_times": {"this_property": ["Our DFT code, r²SCAN+rVV10 single point with Bader charges (8 atoms, 144 k-points): 34 s on 16 vCPUs (Intel Xeon)."]}}